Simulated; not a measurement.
{"formula": "Sc(NO3)3", "space_group": "P2_1/c", "property": "Bader charges", "method": {"name": "r²SCAN+rVV10, with Bader's analysis of the density", "program": "our DFT code", "known_error": "In our tests on over 100 crystals, our DFT code's and VASP's mean charges of an element differed by 0.01 e in the median, and by about 0.3 e at most, in perchlorates, where our DFT code's match a calculation with all the electrons."}, "notes": ["Sites are numbered by element in the order of the structure's list, and are given only where an element's atoms differ by 0.05 e or more.", "A Bader charge is not an oxidation state: in a salt it's usually smaller, and in an alloy it also counts how the atoms share the space.", "Our own script averages the atoms' charges, and gives any maximum of the density on a bond between two like atoms of a non-metal or metalloid to those atoms.", "The remaining notes are on the crystal's structure and ground state.", "The gap in r²SCAN+rVV10 is typically 20 to 30% too narrow, by our tests."], "values": {"mean_charges_e": {"Sc": 2.16, "N": 0.91, "O": -0.54}, "charges_of_unlike_sites_e": {"O1": -0.54, "O2": -0.55, "O3": -0.54, "O4": -0.54, "O5": -0.65, "O6": -0.58, "O7": -0.51, "O8": -0.55, "O9": -0.42}, "mean_basin_volumes_Å3": {"Sc": 8.5, "N": 5.5, "O": 13.3}}, "structure": {"cell": {"a": 10.813, "b": 5.811, "c": 9.256, "beta": 96.69}, "sites": [["Sc", "4e", 0.2305, 0.1823, 0.2285], ["N", "4e", 0.0126, 0.1127, 0.6737], ["N", "4e", 0.2818, 0.7385, 0.2188], ["N", "4e", 0.3913, 0.2153, 1.0116], ["O", "4e", 0.0562, 0.252, 0.0861], ["O", "4e", 0.0828, 0.0674, 0.7886], ["O", "4e", 0.093, 0.5328, 0.8531], ["O", "4e", 0.2112, 0.6646, 0.6188], ["O", "4e", 0.2743, 0.2385, 0.9643], ["O", "4e", 0.3092, 0.5324, 0.2124], ["O", "4e", 0.3249, 0.6395, 0.8238], ["O", "4e", 0.412, 0.1577, 0.1434], ["O", "4e", 0.4714, 0.2528, 0.4339]], "relaxed_in": "r²SCAN+rVV10", "starting_structure": "a guess, made by putting other elements into another crystal's structure, and relaxing or resizing it with learned potentials"}, "ground_state": {"method": "r²SCAN+rVV10", "program": "our DFT code", "energy_above_hull_meV_per_atom": 0, "magnetic_order": "none"}, "run_times": {"this_property": ["Our DFT code, r²SCAN+rVV10 single point with Bader charges (52 atoms, 72 k-points): 26 s on 16 vCPUs (AMD EPYC)."]}}